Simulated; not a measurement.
{"reaction": "AlH(CH3CH(CH3)O)(CH3) + AlH3 → AlH2(CH3CH(CH3)O) + AlH2(CH3)", "what": "Exchange of ligands in the gas: CH3 on Al changes places with H on the Al of AlH3.", "abbreviations": {"CH3CH(CH3)O": "isopropoxide"}, "about": "One reaction of two uncharged molecules in the gas. The first is a precursor for atomic layer or chemical vapour deposition, a fragment of one or the product of its earlier exchanges, and the other a co-reactant, etchant, by-product or radical that it may meet. Such reactions run where doses overlap, and are only analogues of those on a surface. The reaction was listed by rule, so the same pair may react faster in another way, and its molecules may never have been made. Each is taken as a monomer, though some, such as BH3 and many of Al's, dimerise. Formulas show which atoms are joined, and no multiple bonds.", "method": {"program": "PySCF 2.15.1, in Gaussian basis sets with density fitting. Elements beyond Kr have scalar-relativistic core potentials, and lighter ones no relativity.", "search": "The learned potential OrbMol-v2 searched each molecule's shapes, conformers and spins. It sought the path from random guesses with the bonds half made, and by drawing the free molecules together, and followed each saddle down on both sides. Isomers of one complex are taken to interconvert freely.", "structures": "The lowest few forms of each molecule and the lowest path's saddles were relaxed in ωB97X-D3(BJ), in def2-TZVP with def2-SVP on C and H. So were that path's intermediates, and the reactants' complex and the deepest one where the potential binds them by over 34 kJ/mol, in one whole spin. That functional also gave the harmonic vibrations (by finite differences), the dipoles, the Mayer bond orders and the Hirshfeld charges, whose free atoms are spherical, spin-restricted Hartree–Fock ones.", "energies": "Single points on those structures in def2-TZVPD, with no counterpoise correction. ωB97M-V is the main method, and each molecule has the spin that is lowest in it. Open shells are unrestricted, and so is a singlet saddle, pair's complex or molecule with a partly filled d shell, where ωB97X-D3(BJ) finds that lower. Those states were tested for stability only in that functional, from which the others start. The d⁰ molecules of Cr, Ru and Os were tested too, unless a doubt says otherwise, but are taken as open shells only where all four functionals prefer that by 8 kJ/mol or more, since exact exchange favours it. Other singlet molecules are restricted and untested. r²SCAN has no exact exchange, and usually puts barriers too low. Spin–orbit coupling is left out, but for the levels of free O, OH and halogen atoms, which are from separate first-order PBE0 runs in our DFT code.", "CCSD(T)": "On restricted Hartree–Fock orbitals with a frozen core, in def2-TZVPP, plus MP2's change on going to def2-QZVPP. It isn't extrapolated to a complete basis. Transition metals' outer s and p shells, and the d shells of Ga to Br and In to I, are correlated in these valence bases with no counterpoise correction, which overbinds their saddles and complexes (by up to 26 kJ/mol, or 39%, in a few tests in MP2).", "thermal_terms": "Ideal gases at 1 bar, of rigid rotors with unscaled harmonic vibrations, each in one conformer. The entropy of modes under about 100 cm⁻¹ is damped by Grimme's formula. All the methods share these terms.", "rates": "Transition-state theory from the free reactants over each saddle, with Eckart's tunnelling. That is in series with their meeting, as hard spheres 5 Å across, and with the products' parting, by detailed balance with such a meeting (or for a single product, with its falling apart at kT/h). They're forward rates, in the limit of high pressure, with any complex in a steady state. An error of 10 kJ/mol changes one eightfold at 300 °C. The shared entropies' error can be tenfold too, and isn't in the spread."}, "known_errors": ["Against measurements on small molecules, ωB97M-V missed three of our five marks. Its reaction enthalpies are off by 7 kJ/mol on average (8%) in 27 cases with no transition metal, which passed, and by 20 (24%) in 14 with one, which missed. Its 16 rates of abstraction are off threefold on average, which passed. Its 12 other rates are off twentyfold, and their changes between like cases by 106%, which missed. The worst are its only two of transition metals: Ti(NMe2)4 with NH3 is ten million times too slow, for no known reason, and Fe(CO)4 with H2, which changes spin, 20,000 times too fast. Its 20 activation energies are off by 7 kJ/mol (42%), which missed. In that order CCSD(T), which lacks that Ti case, is off by 6%, 16%, elevenfold, eightfold and 21%. Four more cases have no calculated rate. Nearly all the rates are of silanes and germanes, and none is of Mo, W, Ru, Rh or Ir, nor of an exchange between centres, a silylation, an addition to an oxo or a transfer of O.", "In 47 random cases with a rate, most of them small, a separate search from other random starts gave one over ten times higher in 1 (2%), by 300,000 times, and over ten times lower in 2.", "DFT refines only the potential's lowest saddle for a stage, unless that fails. "], "molecules": {"AlH(CH3CH(CH3)O)(CH3)": {"spin": "singlet", "reacting_bonds": ["Al–C 1.94 Å, order 1.09"], "charges_e": ["Al +0.58"], "dipole_D": 0.26, "symmetry_number": 1}, "AlH3": {"spin": "singlet", "reacting_bonds": ["Al–H 1.59 Å, order 0.95"], "charges_e": ["Al +0.49"], "dipole_D": 0.0, "symmetry_number": 6}, "AlH2(CH3CH(CH3)O)": {"spin": "singlet", "reacting_bonds": ["Al–H 1.58 Å, order 0.96"], "charges_e": ["Al +0.55"], "dipole_D": 1.07, "symmetry_number": 1}, "AlH2(CH3)": {"spin": "singlet", "reacting_bonds": ["Al–C 1.95 Å, order 1.07"], "charges_e": ["Al +0.52"], "dipole_D": 0.82, "symmetry_number": 2}}, "reaction_enthalpy_at_298_K_kJ_mol": {"ωB97M-V": 3.0, "PW6B95-D3(BJ)": 2.6, "PBE0-D3(BJ)": 2.7, "r²SCAN-D4": 2.6, "CCSD(T)": 3.0, "range": "0.4 kJ/mol, of values near zero", "signs": "agree"}, "of_which_zero_point_kJ_mol": 1.6, "reaction_entropy_at_298_K_J_mol_K": 22.0, "ωB97M-V_reaction_free_energy_at_1_bar_kJ_mol": {"100 °C": -5.5, "200 °C": -8.3, "300 °C": -11.1, "400 °C": -14.0}, "paths": [{"whole_spin": "singlet", "tries": 100, "path": "The lowest found. A lower one may exist.", "stages": [{"no_barrier": "On the potential the free reactants can fall together into an intermediate with both the old and the new bonds with no barrier. ωB97X-D3(BJ) single points at 24 places on that approach, from +4 to -135 kJ/mol over those molecules in their lowest spins, show none over 4 kJ/mol, though one between two of them wouldn't show, and that functional and basis tend to bind more than ωB97M-V does."}, {"no_barrier": "On the potential the free products can fall together into an intermediate with both the old and the new bonds with no barrier. ωB97X-D3(BJ) single points at 20 places on that approach, from +2 to -138 kJ/mol over those molecules in their lowest spins, show none over 4 kJ/mol, though one between two of them wouldn't show, and that functional and basis tend to bind more than ωB97M-V does."}], "lowest_complexes_found": [{"what": "the reactants' complex", "enthalpy_over_the_free_reactants_at_298_K_kJ_mol": {"ωB97M-V": -187.5, "PW6B95-D3(BJ)": -194.1, "PBE0-D3(BJ)": -195.0, "r²SCAN-D4": -198.3, "range": "10.8 kJ/mol, 6% of their mean size", "signs": "agree"}, "entropy_at_298_K_J_mol_K": -160.7, "parting": ["Al–C 1.95 Å, order 1.11", "Al–H 1.74 Å, order 0.49"], "forming": ["Al–H 1.76 Å, order 0.45", "Al–C 4.06 Å, order 0.00"], "other_bonds_between_the_two": ["Al–Al 2.68 Å, order 0.20", "O–Al 1.84 Å, order 0.65"], "charge_on_the_first_reactants_atoms_e": 0.06}, {"what": "an intermediate with both the old and the new bonds", "enthalpy_over_the_free_reactants_at_298_K_kJ_mol": {"ωB97M-V": -98.7, "PW6B95-D3(BJ)": -109.2, "PBE0-D3(BJ)": -111.9, "r²SCAN-D4": -114.7, "range": "16.0 kJ/mol, 15% of their mean size", "signs": "agree"}, "entropy_at_298_K_J_mol_K": -164.2, "parting": ["Al–C 2.13 Å, order 0.58", "Al–H 1.72 Å, order 0.48"], "forming": ["Al–H 1.73 Å, order 0.45", "Al–C 2.11 Å, order 0.63"], "other_bonds_between_the_two": ["Al–Al 2.57 Å, order 0.31"], "charge_on_the_first_reactants_atoms_e": 0.06}]}], "rates": {"no_saddle": "The methods enter only by the reaction's free energy, so their agreement says nothing of the rate's error.", "°C": [100, 200, 300, 400], "log10_rate_constant_cm3_per_molecule_and_s": {"hard spheres": [-9.4, -9.3, -9.3, -9.2]}, "ωB97M-V_log10_chance_per_collision": [-0.1, -0.1, 0.0, 0.0], "ωB97M-V_limited_at_300_°C_by": "the reactants' meeting, so this is only a ceiling, and the need to line up can make the real rate far lower"}, "doubts": ["Some of these results are doubtful; see the notes after them."], "notes_on_the_results": {"doubts": ["At 100 °C and 1 bar a complex's free energy in ωB97M-V is 122 kJ/mol under both the free reactants' and the products'. So once collisions have cooled it the pair can be held there, and the products may come far more slowly than this rate, which counts only free reactants."]}, "run_times": ["search over shapes, conformers and spins, with the learned potential OrbMol-v2, 4 runs (4 to 17 atoms): 13 to 61 s each on 4 vCPUs (AMD EPYC, Intel Xeon).", "ωB97X-D3(BJ) relaxations and vibrations, and single points in four functionals, in PySCF, 2 runs (14 to 17 atoms): 294 to 554 s each on 8 vCPUs (AMD EPYC).", "ωB97X-D3(BJ) relaxations and vibrations, and single points in four functionals, in PySCF, 2 runs (4 to 7 atoms): 15 to 45 s each on 4 vCPUs (AMD EPYC).", "search for a reaction's path, with the learned potential OrbMol-v2 (21 atoms): 690 s on 16 vCPUs (AMD EPYC).", "ωB97X-D3(BJ) single points along a path, in PySCF, 2 runs (21 atoms): 297 to 423 s each on 8 vCPUs (AMD EPYC).", "ωB97X-D3(BJ) relaxation of a complex, its vibrations, and single points in four functionals, in PySCF, 2 runs (21 atoms): 842 to 1,131 s each on 8 vCPUs (AMD EPYC).", "CCSD(T) in a triple-zeta basis, and MP2 in that and a quadruple-zeta one, in PySCF (17 atoms): 1,003 s on 16 vCPUs (AMD EPYC).", "CCSD(T) in a triple-zeta basis, and MP2 in that and a quadruple-zeta one, in PySCF, 2 runs (4 to 7 atoms): 7 to 32 s each on 4 vCPUs (AMD EPYC).", "CCSD(T) in a triple-zeta basis, and MP2 in that and a quadruple-zeta one, in PySCF (14 atoms): 647 s on 8 vCPUs (Intel Xeon)."]}